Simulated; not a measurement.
{"material": "Fm-3m La(110) on Pnma Sr₃SiO(100)", "family": "metals on semiconductors and insulators", "design": {"substrate": "Sr3SiO", "film": "La Fm-3m", "fit": 1}, "method": "One abrupt interface between two stoichiometric slabs in vacuum, at 0 K, with the film strained to the substrate. Indices are on the axes of each space group's standard setting. Each crystal was relaxed beforehand in r²SCAN+rVV10 in VASP. The learned potential PET-MAD ranked its faces and endings, and with D3 chose the arrangement, and but for magnetic metals and some other magnets set the film's thinning and inner displacements and each slab's far face, which DFT holds as they are. r²SCAN+rVV10 in our DFT code (PAW, 480 eV, dipole correction) relaxed up to 6 Å on each side of the interface, and the same atoms of each slab alone, for up to three pairs of endings. The values are those of the pair with the highest work of separation less the cost of its two cuts, which is the potential's less what the bare slabs gain in DFT. Band edges are those of the unstrained bulk crystals in HSE06, plus any spin–orbit shift from r²SCAN in VASP, lined up by the atoms' potentials in each slab's middle, and followed to the interface along any field there.", "check_against_measurements": {"summary": "The barriers were compared with published measurements on 249 pairs, whatever face was measured and with a pair's two barriers related by its measured gap, and were 0.45 eV off for electrons and 0.53 for holes (root mean square), with the largest misses on wide gaps. Their differences between two substrates under one metal beat predicting none, though for electrons only narrowly without the gaps of over 5 eV, but those between two metals on one substrate didn't: they were 0.44 eV off against 0.38, though 70% of those measured at 0.2 eV or more had the right sign. The works were compared with those of 62 pairs, mostly from liquid drops on ceramics or glass and then raised by 28% (the median by which the solid metals' calculated surface energies exceed their liquids' measured surface tensions), and were 0.76 J/m² too high on average, most of all on nitrides, SiC and diamond, and their differences were worse than predicting none (1.04 against 0.54 J/m²). The dipole is unchecked. Where two metals' barriers were calculated to differ by 0.65 eV or more, the measured difference was typically a third of that, so a ranking of metals is the calculation's, and may not hold in real contacts. The 25 electron barriers that were calculated at 0.6 eV or less, with 1.5 eV or more for holes, were 0.5 eV too low on average. About a fifth of the library was added after this comparison: most of its magnets, ordered alloys and semimetals, every crystal of over 24 atoms, and those with Pr, Nd or a noble gas. Eleven electron barriers with those metals, seven of them Cr's, were then 0.77 eV off, or 0.43 without Cr on BN, which was 2.2 eV too low. Three more were stopped unfinished.", "properties": {"electron barrier": {"bar": "missed, with an error in a change of substrate of 0.63 eV, against a bar of 0.40 and 1.31 for predicting no change", "least_change_taken_as_resolved": "0.65 eV"}, "hole barrier": {"bar": "missed, with an error in a change of substrate of 0.80 eV, against a bar of 0.40 and 1.71 for predicting no change", "least_change_taken_as_resolved": "0.8 eV"}}, "failed": {"a barrier's change between two metals on one substrate": "an error of 0.44 eV, against a bar of 0.40 and 0.38 for predicting no change", "work of separation": "an error in a change of 1.04 J/m², against a bar of 0.45 and 0.54 for predicting no change"}}, "known_limit": "Against measurements of liquid metals on crystals with a gap, this method's works of separation did worse than predicting no change. They are those of ideal, clean faces, and can be many times the measured ones, above all on diamond, SiC and nitrides.", "warnings": ["Nothing tests how far the two crystals would react in time, or whether this interface could be grown. Other faces, endings or oxygen contents can give very different values."], "caution": "Some of these results are doubtful; see the notes after them.", "substrate": {"formula": "Sr3SiO", "space_group": "Pnma", "lattice_lengths_A": [7.107, 10.057, 7.12], "face": "(100)", "cells_in_the_ending": 1, "outer_planes_before_relaxing": "Sr₂, Sr₂Si₂O₂ at 1.6 Å", "on_the_relaxed_bare_face": "each element's outermost atom lies at a depth of 0.0 Å for Sr, 1.3 Å for O and 1.5 Å for Si", "hse06_gap_eV": 0.68, "r2scan_rvv10_gap_without_spin_orbit_coupling_eV": 0.47, "spin_orbit_coupling_included": true, "bare_ionisation_energy_eV": 2.05, "bare_electron_affinity_eV": 1.37}, "film": {"formula": "La", "space_group": "Fm-3m", "lattice_lengths_A": [5.255, 5.255, 5.255], "face": "(110)", "cells_in_the_ending": 1, "outer_planes_before_relaxing": "La, La at 1.9 Å", "note": "The lattice lengths are the unstrained crystal's, and the bare levels the strained film's.", "bare_work_function_eV": 2.89}, "fit": "4 cells of La(110) on 1 of Sr₃SiO(100), with [1-10] along [001], in 71.6 Å² and 98 atoms; the film is strained by −4.2% and −4.3% in the plane and +6.7% along its normal", "values": {"electron_barrier_eV": 0.56, "hole_barrier_eV": 0.12, "work_of_separation_J_per_m2": 1.06, "shortest_distance_across_A": 3.1, "interface_dipole_eV": 0.96}, "standard_errors": {"electron_barrier_eV": 0.2, "hole_barrier_eV": 0.2, "interface_dipole_eV": 0.2}, "definitions": {"electron_barrier_eV": "The substrate's conduction edge less the Fermi level.", "hole_barrier_eV": "The Fermi level less the substrate's valence edge.", "work_of_separation_J_per_m2": "The energy to part the interface into two relaxed slabs, with the film still strained.", "shortest_distance_across_A": "The shortest distance between an atom of the substrate and one of the film.", "interface_dipole_eV": "How far joining raises the film's levels against the substrate's, from where a common vacuum level puts them.", "standard_errors": "Rough allowances for tied endings, a field in a slab, charge in r²SCAN's bands or a semimetal's gap on the k-mesh. They aren't statistical, and leave out the method's own error."}, "search": ["the learned potential PET-MAD, with D3's dispersion, relaxed 32 placings, and has a work of separation of 1.08 J/m² for this one", "Sr₃SiO ends, before relaxing and in one cell of its face, in Sr₂, Sr₂Si₂O₂ at 1.6 Å"], "other_endings": [], "bonding": "shortest distance across 3.10 Å (La–Si, the film's atom first); contacts within 1.17 times their covalent radii and 0.7 Å of both atoms' shortest: La–Si 2.8 per nm² at 3.10–3.29 Å, La–Sr 14.0 per nm² at 3.63–4.31 Å", "structure": {"cell_A": [[7.12, 0.0, 0.0], [0.0, 10.057, 0.0], [0.0, 0.0, 50.4]], "symbols": "Sr Sr Si Sr O O Sr Si Sr Sr Sr Sr Si Sr O O Sr Si Sr Sr Sr Sr Si Sr O O Sr Si Sr Sr Sr Sr Si Sr O O Sr Si Sr Sr Sr Sr Si Sr O O Sr Si Sr Sr Sr Sr Si Sr O O Sr Si Sr Sr Sr Sr Si Sr O O Sr Si Sr Sr La La La La La La La La La La La La La La La La La La La La La La La La La La La La", "substrate_atoms": 70, "positions_from_the_learned_potential_A": [[1.29, 0.06, 6.55], [1.29, 4.97, 6.55], [0.22, 7.54, 7.98], [3.93, 2.52, 7.62], [3.38, 0.05, 7.84], [3.38, 4.97, 7.84], [3.5, 7.54, 7.86], [0.12, 2.51, 8.1], [5.57, 9.89, 9.29], [5.58, 5.19, 9.29], [2.04, 0.25, 9.9], [2.04, 4.78, 9.9], [3.63, 7.54, 11.25], [6.74, 2.51, 11.38], [7.11, 0.01, 11.4], [7.11, 5.01, 11.4], [0.33, 7.54, 11.37], [3.57, 2.52, 11.56], [5.16, 9.77, 12.97], [5.16, 5.32, 12.97], [1.6, 0.29, 13.33], [1.6, 4.74, 13.33], [7.1, 7.54, 14.81], [3.96, 2.51, 14.88], [3.56, 0.0, 14.93], [3.56, 5.03, 14.93], [3.16, 7.54, 14.97], [0.02, 2.51, 15.04], [5.52, 9.77, 16.53], [5.52, 5.32, 16.53], [1.96, 0.29, 16.88], [1.96, 4.74, 16.88], [3.58, 7.54, 18.36], [6.72, 2.51, 18.44], [0.0, 0.0, 18.48], [0.0, 5.03, 18.48], [0.4, 7.54, 18.52], [3.54, 2.51, 18.6], [5.16, 9.77, 20.08], [5.16, 5.32, 20.08], [1.6, 0.29, 20.43], [1.6, 4.74, 20.43], [7.1, 7.54, 21.92], [3.96, 2.51, 21.99], [3.56, 0.0, 22.03], [3.56, 5.03, 22.03], [3.16, 7.54, 22.08], [0.02, 2.51, 22.15], [5.52, 9.77, 23.63], [5.52, 5.32, 23.63], [1.96, 0.29, 23.99], [1.96, 4.74, 23.99], [3.54, 7.55, 25.33], [6.8, 2.52, 25.61], [0.01, 10.04, 25.6], [7.12, 5.04, 25.59], [0.41, 7.54, 25.61], [3.54, 2.51, 25.61], [5.03, 9.76, 27.0], [5.0, 5.33, 26.99], [1.42, 0.15, 27.8], [1.41, 4.88, 27.81], [7.0, 7.53, 29.05], [3.68, 2.5, 28.88], [3.62, 10.01, 28.89], [3.6, 5.07, 28.88], [3.17, 7.56, 29.29], [6.93, 2.52, 29.2], [5.44, 9.98, 30.55], [5.42, 5.1, 30.49], [4.69, 2.41, 43.85], [6.46, 9.96, 42.11], [4.69, 2.44, 40.14], [6.47, 9.98, 38.24], [4.38, 2.2, 36.62], [6.34, 0.16, 34.38], [4.92, 2.68, 33.12], [4.69, 7.43, 43.85], [6.46, 4.93, 42.11], [4.69, 7.46, 40.14], [6.47, 4.95, 38.24], [4.79, 7.65, 36.36], [6.39, 4.8, 34.7], [4.2, 7.29, 33.33], [1.13, 2.41, 43.85], [2.9, 9.96, 42.11], [1.13, 2.44, 40.14], [2.91, 9.98, 38.24], [0.83, 2.25, 36.0], [2.87, 10.02, 33.97], [1.1, 2.66, 31.96], [1.13, 7.43, 43.85], [2.9, 4.93, 42.11], [1.13, 7.46, 40.14], [2.91, 4.95, 38.24], [1.28, 7.62, 35.99], [2.71, 4.87, 34.5], [0.66, 7.38, 32.19]], "relaxed_positions_A": [[1.29, 0.06, 6.55], [1.29, 4.97, 6.55], [0.22, 7.54, 7.98], [3.93, 2.52, 7.62], [3.38, 0.05, 7.84], [3.38, 4.97, 7.84], [3.5, 7.54, 7.86], [0.12, 2.51, 8.1], [5.57, 9.89, 9.29], [5.58, 5.19, 9.29], [2.04, 0.25, 9.9], [2.04, 4.78, 9.9], [3.63, 7.54, 11.25], [6.74, 2.51, 11.38], [7.11, 0.01, 11.4], [7.11, 5.01, 11.4], [0.33, 7.54, 11.37], [3.57, 2.52, 11.56], [5.16, 9.77, 12.97], [5.16, 5.32, 12.97], [1.6, 0.29, 13.33], [1.6, 4.74, 13.33], [7.1, 7.54, 14.81], [3.96, 2.51, 14.88], [3.56, 0.0, 14.93], [3.56, 5.03, 14.93], [3.16, 7.54, 14.97], [0.02, 2.51, 15.04], [5.52, 9.77, 16.53], [5.52, 5.32, 16.53], [1.96, 0.29, 16.88], [1.96, 4.74, 16.88], [3.58, 7.54, 18.36], [6.72, 2.51, 18.44], [0.0, 0.0, 18.48], [0.0, 5.03, 18.48], [0.4, 7.54, 18.52], [3.54, 2.51, 18.6], [5.16, 9.77, 20.08], [5.16, 5.32, 20.08], [1.6, 0.29, 20.43], [1.6, 4.74, 20.43], [7.1, 7.54, 21.92], [3.96, 2.51, 21.99], [3.56, 0.0, 22.03], [3.56, 5.03, 22.03], [3.16, 7.54, 22.08], [0.02, 2.51, 22.15], [5.52, 9.77, 23.63], [5.52, 5.32, 23.63], [1.96, 0.29, 23.99], [1.96, 4.74, 23.99], [3.54, 7.54, 25.39], [6.82, 2.51, 25.59], [0.02, 10.05, 25.6], [7.14, 5.04, 25.6], [0.39, 7.54, 25.59], [3.55, 2.51, 25.65], [5.04, 9.78, 27.01], [5.04, 5.3, 27.01], [1.46, 0.15, 27.79], [1.46, 4.88, 27.78], [7.01, 7.54, 29.08], [3.69, 2.51, 28.91], [3.64, 10.02, 28.91], [3.64, 5.07, 28.91], [3.2, 7.54, 29.19], [6.99, 2.52, 29.3], [5.48, 9.98, 30.52], [5.49, 5.11, 30.51], [4.65, 2.47, 44.14], [6.42, 10.03, 42.4], [4.65, 2.5, 40.43], [6.43, 10.05, 38.53], [4.45, 2.5, 36.59], [6.43, 0.01, 34.71], [5.19, 2.54, 33.06], [4.65, 7.5, 44.14], [6.42, 5.0, 42.4], [4.65, 7.53, 40.43], [6.43, 5.02, 38.53], [4.84, 7.55, 36.6], [6.43, 5.0, 34.71], [4.12, 7.49, 33.2], [1.09, 2.47, 44.14], [2.86, 10.03, 42.4], [1.09, 2.5, 40.43], [2.87, 10.05, 38.53], [0.9, 2.48, 36.45], [2.88, 10.14, 34.64], [1.31, 2.55, 32.06], [1.09, 7.5, 44.14], [2.86, 5.0, 42.4], [1.09, 7.53, 40.43], [2.87, 5.02, 38.53], [1.29, 7.56, 36.47], [2.87, 4.94, 34.68], [0.71, 7.53, 32.27]], "largest_force_eV_per_A": 0.073}, "notes_on_the_results": {"warnings": ["The Fermi level has reached r²SCAN's own valence band, whose carriers hold it back, so the barriers are less sure. The edges are read just behind the relaxed atoms."]}, "run_times": ["structure search with the learned potential PET-MAD and D3 (98 atoms): 192 s on 16 vCPUs (AMD EPYC).", "r²SCAN+rVV10 potentials and edges of a bulk crystal in our DFT code (20 atoms): 8 s on 16 vCPUs (AMD EPYC).", "HSE06 band edges of a bulk crystal in our DFT code (20 atoms): 11 s on 60 vCPUs (AMD EPYC).", "r²SCAN+rVV10 relaxation of a slab in our DFT code, 2 runs (98 atoms): 2,246 to 3,752 s each on 16 vCPUs (AMD EPYC, Intel Xeon).", "r²SCAN+rVV10 single point of a slab in our DFT code (98 atoms): 2,180 s on 16 vCPUs (Intel Xeon).", "r²SCAN+rVV10 relaxation of a slab in our DFT code, 3 runs (28 to 70 atoms): 70 to 424 s each on 16 vCPUs (Intel Xeon).", "r²SCAN+rVV10 single point of a slab in our DFT code, 2 runs (28 to 70 atoms): 101 to 112 s each on 16 vCPUs (AMD EPYC, Intel Xeon)."]}